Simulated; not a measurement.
{"formula": "LaRhSi2", "space_group": "P2_1/m", "property": "orbital make-up of the electronic states", "method": {"name": "r²SCAN, with Löwdin's projections of the states", "program": "our DFT code", "known_error": "In our tests on 61 crystals, our DFT code and VASP agreed within 0.05 eV on a centre and 1 point on a share nine times in ten, but another choice of orbitals often changes a share by 10 to 60% of itself, and typically moves a centre by 0.1 eV, or by 0.3 for an early metal's d and 0.7 for a metal's p."}, "notes": ["Our DFT code projects the states on free atoms' orbitals, made orthogonal by Löwdin's method, and our own script averages over energy, so counts and shares are approximate.", "A shell's centre is the mean energy of the middle 80% of its filled states, over all its element's atoms, and its marks are the means around their 10% and 90% points. Its count includes its share of the bonds, so a formally empty shell has one too.", "Energies are from the Fermi level, and states are counted down to −12 eV, or −17 for La 5d and Si 3p. A shell may have gaps between its marks, so its centre is a mean and needn't be a level. Weight in a distant band can pull a mark far out, and the centre too.", "Densities of states are of both spins, and are converged to about 5%, except beside narrow peaks and in dips. Those at the Fermi level are averaged over about 0.1 eV, so beside a steep edge they take in its tail.", "The rest of the states lies in shells that aren't named, such as most elements' outer s, or in no orbital, as between the atoms. Most metals' empty p shells aren't projected on, so their neighbours' counts and shares take in part of that weight.", "The d shell of La is wide enough to take in part of the neighbours' states, so its weight in the filled states and at the Fermi level can be too high.", "The f shell of La is empty in the free atom, so its count is mixed in from other states, and its weight in the filled states and at the Fermi level depends much on the projection."], "caution": "The crystal's structure or ground state is in some doubt; see the notes after the results.", "structure": {"cell": {"a": 4.518, "b": 4.131, "c": 8.378, "beta": 101.63}, "sites": [["La", "2e", 0.0819, 0.25, 0.1965], ["Rh", "2e", 0.376, 0.25, 0.6124], ["Si", "2e", 0.4645, 0.25, 0.9125], ["Si", "2e", 0.8303, 0.25, 0.5122]], "relaxed_in": "r²SCAN", "starting_structure": "a guess, made by putting other elements into another crystal's structure, and relaxing or resizing it with learned potentials"}, "values": {"filled_shells": {"La 5d": {"electrons_per_atom": 2.3, "centre_eV": -2.79, "lower_mark_eV": -8.1, "upper_mark_eV": -0.5}, "La 4f": {"electrons_per_atom": 0.2, "centre_eV": -1.98, "lower_mark_eV": -5.9, "upper_mark_eV": -0.2}, "Rh 4d": {"electrons_per_atom": 8.4, "centre_eV": -3.52, "lower_mark_eV": -5.7, "upper_mark_eV": -1.6}, "Si 3p": {"electrons_per_atom": 2.7, "centre_eV": -3.62, "lower_mark_eV": -7.3, "upper_mark_eV": -1.1}}, "states_at_the_fermi_level_per_eV_per_atom": 0.66, "mean_states_per_eV_per_atom_in_ranges_from_the_fermi_level": {"−1.5 to 0 eV": 0.41, "−0.3 to 0 eV": 0.39, "0 to 0.3 eV": 0.82, "0 to 1.5 eV": 0.47}, "shares_at_the_fermi_level_percent": {"La 5d": 30, "Rh 4d": 30, "Si 3p": 28, "La 4f": 4, "the rest": 8}, "states_at_the_fermi_level_per_eV_per_atom_of_its_element": {"La 5d": 0.8, "La 4f": 0.11, "Rh 4d": 0.78, "Si 3p": 0.37}}, "ground_state": {"method": "r²SCAN", "program": "our DFT code", "energy_above_hull_meV_per_atom": 18, "magnetic_order": "none"}, "notes_on_the_results": {"notes": ["Within 1.5 eV of the Fermi level the density of states, per eV and atom and averaged over about 0.1 eV, is highest (0.85) at +0.15 eV. It stays above half of that from −0.13 to +0.62 eV. Within 1.5 eV of the Fermi level it is lowest (0.25) at +0.95 eV.", "The remaining notes are on the crystal's structure and ground state.", "Another structure of this formula, one built by analogy with a form of PrRhSi₂, in space group Cmcm, lies 13 meV per atom below the crystal."]}, "run_times": {"this_property": ["Our DFT code, r²SCAN single point with density of states (8 atoms, 360 k-points, 1,920-point k-mesh for the density of states): 28 s on 16 vCPUs (AMD EPYC)."]}}